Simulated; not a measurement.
{"formula": "Sr2Zn7F18", "space_group": "P-1", "property": "Bader charges", "method": {"name": "r²SCAN, with Bader's analysis of the density", "program": "our DFT code", "known_error": "In our tests on over 100 crystals, our DFT code's and VASP's mean charges of an element differed by 0.01 e in the median, and by about 0.3 e at most, in perchlorates, where our DFT code's match a calculation with all the electrons."}, "notes": ["A Bader charge is not an oxidation state: in a salt it's usually smaller, and in an alloy it also counts how the atoms share the space.", "Our own script averages the atoms' charges, and gives any maximum of the density on a bond between two like atoms of a non-metal or metalloid to those atoms.", "The remaining notes are on the crystal's structure and ground state.", "The gap of a halide in r²SCAN is typically 25 to 35% too narrow, by our tests."], "structure": {"cell": {"a": 6.853, "b": 7.215, "c": 7.392, "alpha": 94.55, "beta": 93.98, "gamma": 115.88}, "sites": [["Sr", "2i", 0.3188, 0.7005, 0.1262], ["Zn", "1a", 0, 0, 0], ["Zn", "2i", 0.1817, 0.3779, 0.7017], ["Zn", "2i", 0.1994, 0.8728, 0.6769], ["Zn", "2i", 0.392, 0.2738, 0.375], ["F", "2i", 0.0696, 0.286, 0.9367], ["F", "2i", 0.0829, 0.1169, 0.2687], ["F", "2i", 0.1175, 0.7666, 0.4179], ["F", "2i", 0.1218, 0.616, 0.7956], ["F", "2i", 0.2975, 0.0215, 0.9495], ["F", "2i", 0.3116, 0.1806, 0.627], ["F", "2i", 0.313, 0.5107, 0.475], ["F", "2i", 0.4858, 0.0617, 0.3097], ["F", "2i", 0.4939, 0.5556, 0.8296]], "relaxed_in": "r²SCAN", "starting_structure": "a guess, made by putting other elements into another crystal's structure, and relaxing or resizing it with learned potentials"}, "values": {"mean_charges_e": {"Sr": 1.78, "Zn": 1.51, "F": -0.78}, "mean_basin_volumes_Å3": {"Sr": 17.3, "Zn": 8.5, "F": 12.9}}, "ground_state": {"method": "r²SCAN", "program": "our DFT code", "energy_above_hull_meV_per_atom": 21, "magnetic_order": "none"}, "run_times": {"this_property": ["Our DFT code, r²SCAN single point with Bader charges (27 atoms, 120 k-points): 18 s on 16 vCPUs (AMD EPYC)."]}}